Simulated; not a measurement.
{"material": "Fm-3m TiN(100) on P-4m2 HgCdTe₂(001) [zincblende (100)]", "family": "metals on semiconductors and insulators", "design": {"substrate": "HgCdTe2", "film": "TiN", "fit": 1}, "method": "One abrupt interface between two stoichiometric slabs in vacuum, at 0 K, with the film strained to the substrate. Indices are on the axes of each space group's standard setting. Each crystal was relaxed beforehand in r²SCAN+rVV10 in VASP. The learned potential PET-MAD ranked its faces and endings, and with D3 chose the arrangement, and but for magnetic metals and some other magnets set the film's thinning and inner displacements and each slab's far face, which DFT holds as they are. r²SCAN+rVV10 in our DFT code (PAW, 480 eV, dipole correction) relaxed up to 6 Å on each side of the interface, and the same atoms of each slab alone, for up to three pairs of endings. The values are those of the pair with the highest work of separation less the cost of its two cuts, which is the potential's less what the bare slabs gain in DFT. Band edges are those of the unstrained bulk crystals in HSE06, plus any spin–orbit shift from r²SCAN in VASP, lined up by the atoms' potentials in each slab's middle, and followed to the interface along any field there.", "check_against_measurements": {"summary": "The barriers were compared with published measurements on 249 pairs, whatever face was measured and with a pair's two barriers related by its measured gap, and were 0.45 eV off for electrons and 0.53 for holes (root mean square), with the largest misses on wide gaps. Their differences between two substrates under one metal beat predicting none, though for electrons only narrowly without the gaps of over 5 eV, but those between two metals on one substrate didn't: they were 0.44 eV off against 0.38, though 70% of those measured at 0.2 eV or more had the right sign. The works were compared with those of 62 pairs, mostly from liquid drops on ceramics or glass and then raised by 28% (the median by which the solid metals' calculated surface energies exceed their liquids' measured surface tensions), and were 0.76 J/m² too high on average, most of all on nitrides, SiC and diamond, and their differences were worse than predicting none (1.04 against 0.54 J/m²). The dipole is unchecked. Where two metals' barriers were calculated to differ by 0.65 eV or more, the measured difference was typically a third of that, so a ranking of metals is the calculation's, and may not hold in real contacts. The 25 electron barriers that were calculated at 0.6 eV or less, with 1.5 eV or more for holes, were 0.5 eV too low on average. About a fifth of the library was added after this comparison: most of its magnets, ordered alloys and semimetals, every crystal of over 24 atoms, and those with Pr, Nd or a noble gas. Eleven electron barriers with those metals, seven of them Cr's, were then 0.77 eV off, or 0.43 without Cr on BN, which was 2.2 eV too low. Three more were stopped unfinished.", "properties": {"electron barrier": {"bar": "missed, with an error in a change of substrate of 0.63 eV, against a bar of 0.40 and 1.31 for predicting no change", "least_change_taken_as_resolved": "0.65 eV"}, "hole barrier": {"bar": "missed, with an error in a change of substrate of 0.80 eV, against a bar of 0.40 and 1.71 for predicting no change", "least_change_taken_as_resolved": "0.8 eV"}}, "failed": {"a barrier's change between two metals on one substrate": "an error of 0.44 eV, against a bar of 0.40 and 0.38 for predicting no change", "work of separation": "an error in a change of 1.04 J/m², against a bar of 0.45 and 0.54 for predicting no change"}}, "warnings": ["Spin–orbit coupling may close or invert HgCdTe₂'s gap, which these edges don't allow for, so they may be out by a few tenths of an eV.", "Under this face, HgCdTe₂'s ordered cell has planes with unlike shares of Hg and Cd, where a random alloy's are alike. So its bare levels and the values belong to this ordering and ending, and needn't be the alloy's.", "HgCdTe₂ is a small ordered cell, which stands for a crystal whose mixed atoms are usually disordered. Its gap and band edges may differ from a random one's by a few tenths of an eV.", "Nothing tests how far the two crystals would react in time, or whether this interface could be grown. Other faces, endings or oxygen contents can give very different values."], "caution": "Some of these results are doubtful; see the notes after them.", "substrate": {"formula": "HgCdTe2", "space_group": "P-4m2", "lattice_lengths_A": [4.609, 4.609, 6.555], "face": "(001)", "cells_in_the_ending": 2, "outer_planes_before_relaxing": "Hg, Te₂ at 1.6 Å", "on_the_relaxed_bare_face": "each element's outermost atom lies at a depth of 0.0 Å for Hg, 0.1 Å for Te and 1.8 Å for Cd", "hse06_gap_eV": 0.43, "r2scan_rvv10_gap_without_spin_orbit_coupling_eV": 0.29, "spin_orbit_coupling_included": true, "bare_ionisation_energy_eV": 5.07, "bare_electron_affinity_eV": 4.64}, "film": {"formula": "TiN", "space_group": "Fm-3m", "lattice_lengths_A": [4.233, 4.233, 4.233], "face": "(100)", "cells_in_the_ending": 1, "outer_planes_before_relaxing": "TiN, TiN at 2.1 Å", "on_the_relaxed_bare_face": "each element's outermost atom lies at a depth of 0.0 Å for N and 0.2 Å for Ti", "note": "The lattice lengths are the unstrained crystal's, and the bare levels the strained film's.", "bare_work_function_eV": 2.82}, "fit": "5 cells of TiN(100) on 2 of HgCdTe₂(001), with [031] along [110], in 42.5 Å² and 92 atoms; the film is strained by −2.6% and −2.6% in the plane and +1.1% along its normal", "values": {"electron_barrier_eV": -0.44, "hole_barrier_eV": 0.87, "work_of_separation_J_per_m2": 0.69, "shortest_distance_across_A": 3.0, "interface_dipole_eV": -1.38}, "standard_errors": {"electron_barrier_eV": 0.44, "hole_barrier_eV": 0.44, "interface_dipole_eV": 0.44}, "definitions": {"electron_barrier_eV": "The substrate's conduction edge less the Fermi level.", "hole_barrier_eV": "The Fermi level less the substrate's valence edge.", "work_of_separation_J_per_m2": "The energy to part the interface into two relaxed slabs, with the film still strained.", "shortest_distance_across_A": "The shortest distance between an atom of the substrate and one of the film.", "interface_dipole_eV": "How far joining raises the film's levels against the substrate's, from where a common vacuum level puts them.", "standard_errors": "Rough allowances for tied endings, a field in a slab, charge in r²SCAN's bands or a semimetal's gap on the k-mesh. They aren't statistical, and leave out the method's own error."}, "search": ["the learned potential PET-MAD, with D3's dispersion, relaxed 32 placings, and has a work of separation of 0.69 J/m² for this one", "HgCdTe₂(001) is made neutral by a partly filled outer plane, and ends, before relaxing and in 2 cells of its face, in Hg, Te₂ at 1.6 Å", "TiN ends, before relaxing and in one cell of its face, in TiN, TiN at 2.1 Å", "HgCdTe₂'s indices are on its ordered cell's axes, and its (001) is the (100) face of its parent zincblende"], "other_endings": [], "bonding": "shortest distance across 3.00 Å (Ti–Te, the film's atom first); contacts within 1.17 times their covalent radii and 0.7 Å of both atoms' shortest: Ti–Te 4.7 per nm² at 3.00–3.02 Å, Ti–Hg 2.4 per nm² at 3.05 Å", "structure": {"cell_A": [[4.609, 4.609, 0.0], [-4.609, 4.609, 0.0], [0.0, 0.0, 50.4]], "symbols": "Hg Te Te Cd Cd Te Te Hg Hg Te Te Cd Cd Te Te Hg Hg Te Te Cd Cd Te Te Hg Hg Te Te Cd Cd Te Te Hg Ti N Ti N Ti N Ti N Ti N Ti N Ti N Ti N Ti N Ti N Ti N Ti N Ti N Ti N Ti N Ti N Ti N Ti N Ti N Ti N Ti N Ti N Ti N Ti N Ti N Ti N Ti N Ti N Ti N Ti N", "substrate_atoms": 32, "positions_from_the_learned_potential_A": [[0.0, 0.0, 6.82], [0.0, 6.58, 6.93], [-0.0, 2.63, 6.94], [-2.3, 6.91, 8.63], [2.3, 6.9, 8.64], [2.32, 4.6, 10.27], [-2.32, 4.6, 10.27], [0.0, 0.0, 11.91], [0.0, 4.61, 11.91], [-0.0, 6.91, 13.56], [0.0, 2.3, 13.56], [-2.3, 6.91, 15.19], [2.3, 6.91, 15.19], [2.3, 4.61, 16.82], [-2.3, 4.61, 16.82], [0.0, 0.0, 18.47], [0.0, 4.61, 18.47], [-0.0, 6.91, 20.12], [0.0, 2.3, 20.12], [-2.3, 6.91, 21.75], [2.3, 6.91, 21.75], [2.3, 4.61, 23.38], [-2.3, 4.61, 23.38], [0.0, 0.0, 25.02], [0.0, 4.61, 25.02], [-0.04, 6.88, 26.69], [0.06, 2.34, 26.69], [-2.28, 6.89, 28.41], [2.31, 6.9, 28.22], [3.01, 4.7, 29.89], [-2.97, 4.53, 29.89], [0.04, 4.31, 30.0], [-1.31, 5.14, 43.36], [2.38, 2.38, 43.58], [2.37, 2.38, 41.33], [-1.31, 5.14, 41.36], [-1.31, 5.14, 39.24], [-2.23, 6.98, 39.21], [2.37, 2.37, 37.05], [-1.31, 5.14, 37.12], [-1.32, 5.13, 34.99], [-2.23, 6.98, 34.96], [-2.23, 6.98, 32.95], [-1.3, 5.15, 32.83], [1.45, 4.22, 43.36], [0.53, 6.06, 43.58], [0.53, 6.06, 41.33], [1.45, 4.22, 41.36], [1.45, 4.22, 39.24], [0.53, 6.06, 39.21], [0.53, 6.06, 37.05], [1.45, 4.22, 37.12], [1.46, 4.22, 34.99], [0.53, 6.06, 34.95], [0.53, 6.06, 32.95], [1.44, 4.21, 32.85], [-2.23, 2.38, 43.36], [-3.16, 4.22, 43.58], [-3.16, 4.22, 41.33], [-2.23, 2.37, 41.36], [-2.23, 2.38, 39.24], [-3.15, 4.22, 39.21], [-3.16, 4.22, 37.05], [-2.23, 2.37, 37.11], [-2.23, 2.38, 34.97], [-3.15, 4.22, 34.92], [-3.15, 4.22, 32.81], [-2.24, 2.37, 32.77], [0.53, 1.45, 43.36], [-0.39, 3.3, 43.58], [-0.39, 3.3, 41.33], [0.53, 1.45, 41.36], [0.53, 1.46, 39.24], [-0.39, 3.3, 39.21], [-0.39, 3.3, 37.06], [0.53, 1.45, 37.11], [0.52, 1.44, 34.97], [-0.39, 3.29, 34.95], [-0.39, 3.3, 32.94], [0.53, 1.47, 32.78], [-0.39, 7.91, 43.36], [3.3, 5.14, 43.58], [3.3, 5.14, 41.33], [-0.39, 7.9, 41.36], [-0.39, 7.91, 39.24], [3.3, 5.14, 39.21], [3.3, 5.14, 37.05], [-0.39, 7.91, 37.11], [-0.38, 7.92, 34.97], [3.29, 5.14, 34.92], [3.28, 5.13, 32.81], [-0.39, 7.89, 32.78]], "relaxed_positions_A": [[0.0, 0.0, 6.82], [0.0, 6.58, 6.93], [-0.0, 2.63, 6.94], [-2.3, 6.91, 8.63], [2.3, 6.9, 8.64], [2.32, 4.6, 10.27], [-2.32, 4.6, 10.27], [0.0, 0.0, 11.91], [0.0, 4.61, 11.91], [0.0, 6.91, 13.56], [0.0, 2.3, 13.56], [-2.3, 6.91, 15.19], [2.3, 6.91, 15.19], [2.3, 4.61, 16.82], [-2.3, 4.61, 16.82], [0.0, 0.0, 18.47], [0.0, 4.61, 18.47], [0.0, 6.91, 20.12], [0.0, 2.3, 20.12], [-2.3, 6.91, 21.75], [2.3, 6.91, 21.75], [2.3, 4.61, 23.38], [-2.3, 4.61, 23.38], [0.0, 0.0, 25.02], [0.0, 4.61, 25.02], [-0.05, 6.88, 26.66], [0.06, 2.35, 26.67], [-2.28, 6.91, 28.42], [2.3, 6.91, 28.21], [2.94, 4.71, 29.87], [-2.93, 4.54, 29.86], [0.01, 4.28, 30.06], [-1.31, 5.14, 43.36], [2.37, 2.37, 43.58], [2.37, 2.37, 41.33], [-1.31, 5.14, 41.36], [-1.31, 5.14, 39.24], [-2.23, 6.98, 39.21], [2.37, 2.37, 37.04], [-1.31, 5.14, 37.12], [-1.32, 5.13, 34.98], [-2.23, 6.98, 34.94], [-2.23, 6.98, 32.94], [-1.31, 5.15, 32.85], [1.45, 4.22, 43.36], [0.53, 6.06, 43.58], [0.53, 6.06, 41.33], [1.45, 4.22, 41.36], [1.45, 4.22, 39.24], [0.53, 6.06, 39.21], [0.53, 6.06, 37.05], [1.45, 4.22, 37.12], [1.46, 4.22, 34.98], [0.53, 6.06, 34.93], [0.53, 6.06, 32.94], [1.45, 4.21, 32.87], [-2.24, 2.37, 43.36], [-3.16, 4.22, 43.58], [-3.16, 4.22, 41.33], [-2.24, 2.37, 41.36], [-2.24, 2.37, 39.24], [-3.16, 4.22, 39.21], [-3.16, 4.22, 37.05], [-2.24, 2.37, 37.11], [-2.23, 2.37, 34.98], [-3.16, 4.21, 34.92], [-3.15, 4.23, 32.84], [-2.24, 2.37, 32.8], [0.53, 1.45, 43.36], [-0.39, 3.3, 43.58], [-0.39, 3.29, 41.33], [0.53, 1.45, 41.36], [0.53, 1.45, 39.24], [-0.39, 3.29, 39.21], [-0.4, 3.29, 37.05], [0.53, 1.45, 37.11], [0.52, 1.44, 34.97], [-0.39, 3.29, 34.93], [-0.39, 3.29, 32.92], [0.53, 1.46, 32.8], [-0.39, 7.9, 43.36], [3.29, 5.14, 43.58], [3.29, 5.14, 41.33], [-0.39, 7.9, 41.36], [-0.39, 7.91, 39.24], [3.3, 5.14, 39.21], [3.3, 5.14, 37.05], [-0.39, 7.9, 37.11], [-0.38, 7.92, 34.97], [3.29, 5.14, 34.92], [3.28, 5.13, 32.84], [-0.39, 7.89, 32.8]], "largest_force_eV_per_A": 0.02}, "notes_on_the_results": {"known_limit": "Against measurements of liquid metals on crystals with a gap, this method's works of separation did worse than predicting no change. They are those of ideal, clean faces, and can be many times the measured ones, above all on diamond, SiC and nitrides. ", "warnings": ["HgCdTe₂'s bare levels, and so the dipole, are those of its partly filled plane, and may be far from a real surface's. So may the line-up, where the crystals hardly bond.", "The Fermi level has reached r²SCAN's own conduction band, whose carriers hold it back, so the barriers are less sure. The edges are read just behind the relaxed atoms.", "A negative barrier's size isn't reliable, since the edges were corrected after the charge had settled, and the k-mesh misses the band's extremum. It means that there is little or no barrier, and that the other is about the gap.", "The joined cell has rearranged, moving an atom of Hg in HgCdTe₂ by 1.6 Å, and another search could end elsewhere.", "Alone, the slab of HgCdTe₂ has rearranged, moving an atom of Hg by 1.5 Å, much as in the joined cell. Its bare levels are that slab's, and the work is measured against it."]}, "run_times": ["structure search with the learned potential PET-MAD and D3 (92 atoms): 143 s on 16 vCPUs (AMD EPYC).", "r²SCAN+rVV10 potentials and edges of a bulk crystal in our DFT code (4 atoms): 4 s on 16 vCPUs (AMD EPYC).", "HSE06 band edges of a bulk crystal in our DFT code (4 atoms): 8 s on 16 vCPUs (AMD EPYC).", "r²SCAN+rVV10 relaxation of a slab in our DFT code, 3 runs (32 to 92 atoms): 41 to 693 s each on 16 vCPUs (AMD EPYC, Intel Xeon).", "r²SCAN+rVV10 single point of a slab in our DFT code, 3 runs (32 to 92 atoms): 49 to 211 s each on 16 vCPUs (AMD EPYC)."]}